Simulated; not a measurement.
{"material": "P6₃/mmc ScTe(10-10) on P-1 HfZrO₄(110) [baddeleyite (110)]", "family": "metals on semiconductors and insulators", "design": {"substrate": "HfZrO4", "film": "ScTe", "fit": 1}, "method": "One abrupt interface between two stoichiometric slabs in vacuum, at 0 K, with the film strained to the substrate. Indices are on the axes of each space group's standard setting. Each crystal was relaxed beforehand in r²SCAN+rVV10 in VASP. The learned potential PET-MAD ranked its faces and endings, and with D3 chose the arrangement, and but for magnetic metals and some other magnets set the film's thinning and inner displacements and each slab's far face, which DFT holds as they are. r²SCAN+rVV10 in our DFT code (PAW, 480 eV, dipole correction) relaxed up to 6 Å on each side of the interface, and the same atoms of each slab alone, for up to three pairs of endings. The values are those of the pair with the highest work of separation less the cost of its two cuts, which is the potential's less what the bare slabs gain in DFT. Band edges are those of the unstrained bulk crystals in HSE06, plus any spin–orbit shift from r²SCAN in VASP, lined up by the atoms' potentials in each slab's middle, and followed to the interface along any field there.", "check_against_measurements": {"summary": "The barriers were compared with published measurements on 249 pairs, whatever face was measured and with a pair's two barriers related by its measured gap, and were 0.45 eV off for electrons and 0.53 for holes (root mean square), with the largest misses on wide gaps. Their differences between two substrates under one metal beat predicting none, though for electrons only narrowly without the gaps of over 5 eV, but those between two metals on one substrate didn't: they were 0.44 eV off against 0.38, though 70% of those measured at 0.2 eV or more had the right sign. The works were compared with those of 62 pairs, mostly from liquid drops on ceramics or glass and then raised by 28% (the median by which the solid metals' calculated surface energies exceed their liquids' measured surface tensions), and were 0.76 J/m² too high on average, most of all on nitrides, SiC and diamond, and their differences were worse than predicting none (1.04 against 0.54 J/m²). The dipole is unchecked. Where two metals' barriers were calculated to differ by 0.65 eV or more, the measured difference was typically a third of that, so a ranking of metals is the calculation's, and may not hold in real contacts. The 25 electron barriers that were calculated at 0.6 eV or less, with 1.5 eV or more for holes, were 0.5 eV too low on average. About a fifth of the library was added after this comparison: most of its magnets, ordered alloys and semimetals, every crystal of over 24 atoms, and those with Pr, Nd or a noble gas. Eleven electron barriers with those metals, seven of them Cr's, were then 0.77 eV off, or 0.43 without Cr on BN, which was 2.2 eV too low. Three more were stopped unfinished.", "properties": {"electron barrier": {"bar": "missed, with an error in a change of substrate of 0.63 eV, against a bar of 0.40 and 1.31 for predicting no change", "least_change_taken_as_resolved": "0.65 eV"}, "hole barrier": {"bar": "missed, with an error in a change of substrate of 0.80 eV, against a bar of 0.40 and 1.71 for predicting no change", "least_change_taken_as_resolved": "0.8 eV"}}, "failed": {"a barrier's change between two metals on one substrate": "an error of 0.44 eV, against a bar of 0.40 and 0.38 for predicting no change", "work of separation": "an error in a change of 1.04 J/m², against a bar of 0.45 and 0.54 for predicting no change"}}, "known_limit": "Against measurements of liquid metals on crystals with a gap, this method's works of separation did worse than predicting no change. They are those of ideal, clean faces, and can be many times the measured ones, above all on diamond, SiC and nitrides.", "warnings": ["HfZrO₄ is a small ordered cell, which stands for a crystal whose mixed atoms are usually disordered. Its gap and band edges may differ from a random one's by a few tenths of an eV.", "Nothing tests how far the two crystals would react in time, or whether this interface could be grown. Other faces, endings or oxygen contents can give very different values."], "caution": "Some of these results are doubtful; see the notes after them.", "substrate": {"formula": "HfZrO4", "space_group": "P-1", "lattice_lengths_A": [5.118, 5.194, 5.295], "face": "(110)", "cells_in_the_ending": 1, "outer_planes_before_relaxing": "ZrO₃, Hf at 0.5 Å, O at 0.8 Å, O at 1.5 Å", "on_the_relaxed_bare_face": "each element's outermost atom lies at a depth of 0.0 Å for O, 0.4 Å for Zr and 0.5 Å for Hf", "hse06_gap_eV": 5.37, "r2scan_rvv10_gap_without_spin_orbit_coupling_eV": 4.29, "spin_orbit_coupling_included": true, "bare_ionisation_energy_eV": 6.95, "bare_electron_affinity_eV": 1.58}, "film": {"formula": "ScTe", "space_group": "P6_3/mmc", "lattice_lengths_A": [4.122, 4.122, 13.718], "face": "(10-10)", "cells_in_the_ending": 1, "outer_planes_before_relaxing": "Te, Sc₂ at 1.2 Å, Te₂ at 2.4 Å", "on_the_relaxed_bare_face": "each element's outermost atom lies at a depth of 0.0 Å for Te and 1.3 Å for Sc", "note": "The lattice lengths are the unstrained crystal's, and the bare levels the strained film's.", "bare_work_function_eV": 3.57}, "fit": "2 cells of ScTe(10-10) on 3 of HfZrO₄(110), with [1-210] along [1-1-1], in 114.9 Å² and 244 atoms; the film is strained by +3.3% and −1.6% in the plane and −0.4% along its normal", "values": {"electron_barrier_eV": 0.67, "hole_barrier_eV": 4.7, "work_of_separation_J_per_m2": 0.69, "shortest_distance_across_A": 2.03, "interface_dipole_eV": 1.32}, "standard_errors": {}, "definitions": {"electron_barrier_eV": "The substrate's conduction edge less the Fermi level.", "hole_barrier_eV": "The Fermi level less the substrate's valence edge.", "work_of_separation_J_per_m2": "The energy to part the interface into two relaxed slabs, with the film still strained.", "shortest_distance_across_A": "The shortest distance between an atom of the substrate and one of the film.", "interface_dipole_eV": "How far joining raises the film's levels against the substrate's, from where a common vacuum level puts them."}, "search": ["the learned potential PET-MAD, with D3's dispersion, relaxed 32 placings, and has a work of separation of 0.87 J/m² for this one", "HfZrO₄ ends, before relaxing and in one cell of its face, in ZrO₃, Hf at 0.5 Å, O at 0.8 Å, O at 1.5 Å", "ScTe ends, before relaxing and in one cell of its face, in Te, Sc₂ at 1.2 Å, Te₂ at 2.4 Å", "HfZrO₄'s indices are on its ordered cell's axes, and its (110) is the (110) face of its parent baddeleyite"], "other_endings": [], "bonding": "shortest distance across 2.03 Å (Sc–O, the film's atom first); contacts within 1.17 times their covalent radii and 0.7 Å of both atoms' shortest: Sc–O 5.2 per nm² at 2.03–2.24 Å, Te–Zr 0.9 per nm² at 2.93 Å, Te–Hf 0.9 per nm² at 2.94 Å, Sc–Zr 0.9 per nm² at 3.51 Å", "structure": {"cell_A": [[-4.474, 7.237, 0.0], [-11.41, -7.237, 0.0], [0.0, 0.0, 48.0]], "symbols": "O O O Zr Hf O O Hf Zr O O O O O O Zr Hf O O Hf Zr O O O O O O Zr Hf O O Hf Zr O O O O O O Zr Hf O O Hf Zr O O O O O O Zr Hf O O Hf Zr O O O O O O Zr Hf O O Hf Zr O O O O O O Zr Hf O O Hf Zr O O O O O O Zr Hf O O Hf Zr O O O O O O Zr Hf O O Hf Zr O O O O O O Zr Hf O O Hf Zr O O O O O O Zr Hf O O Hf Zr O O O O O O Zr Hf O O Hf Zr O O O O O O Zr Hf O O Hf Zr O O O O O O Zr Hf O O Hf Zr O O O O O O Zr Hf O O Hf Zr O O O Te Sc Sc Te Te Sc Sc Te Sc Sc Te Te Te Sc Sc Te Sc Sc Te Te Te Sc Sc Te Sc Sc Te Te Te Sc Sc Te Te Sc Sc Te Te Sc Sc Te Sc Sc Te Te Te Sc Sc Te Sc Sc Te Te Te Sc Sc Te Sc Sc Te Te Te Sc Sc Te", "substrate_atoms": 180, "positions_from_the_learned_potential_A": [[-8.02, 4.17, 7.21], [-5.51, 4.26, 7.26], [-3.84, -0.1, 7.33], [-6.69, 2.58, 7.57], [-2.31, -1.35, 7.72], [-6.55, 0.48, 7.54], [-10.31, 2.27, 8.69], [-9.34, 4.07, 8.83], [-10.16, 0.23, 8.97], [-7.68, 2.7, 9.22], [-5.31, 5.78, 9.29], [-3.46, -1.55, 9.4], [-8.98, 0.66, 10.76], [-6.34, 0.75, 10.83], [-9.34, 3.63, 10.91], [-2.23, -1.01, 11.07], [-7.63, 2.38, 11.26], [-6.7, 4.19, 11.5], [-4.96, 5.94, 12.23], [-10.19, 0.52, 12.54], [-4.96, 3.95, 12.73], [-3.14, -0.68, 12.85], [-6.19, 2.16, 12.94], [-8.84, 2.22, 12.99], [-4.5, -2.83, 14.39], [-6.33, 4.47, 14.44], [-10.2, 0.07, 14.54], [-7.56, 2.68, 14.66], [-3.15, -1.13, 14.85], [-7.57, 0.68, 15.16], [-5.79, 2.43, 15.85], [-4.91, 4.24, 16.16], [-5.8, 0.43, 16.35], [-8.45, 3.04, 16.47], [-6.21, 5.88, 16.57], [-4.38, -1.3, 16.61], [-9.81, 0.89, 18.02], [-7.16, 0.95, 18.07], [-4.92, 3.79, 18.16], [-3.1, -0.84, 18.28], [-8.46, 2.59, 18.47], [-7.58, 4.4, 18.78], [-5.81, 6.16, 19.51], [-5.75, 0.74, 19.75], [-5.81, 4.16, 19.91], [-4.01, -0.47, 20.13], [-7.05, 2.37, 20.25], [-9.69, 2.43, 20.28], [-5.38, -2.59, 21.59], [-7.16, 4.67, 21.7], [-5.75, 0.33, 21.81], [-8.41, 2.94, 21.91], [-4.06, -0.93, 22.09], [-8.45, 0.92, 22.44], [-6.72, 2.65, 23.34], [-5.63, 4.43, 23.26], [-6.77, 0.62, 23.54], [-9.16, 3.64, 23.75], [-2.62, -1.35, 24.02], [-5.31, -0.98, 23.92], [-2.73, 4.17, 7.21], [-11.63, -2.98, 7.26], [-14.43, -0.1, 7.33], [-12.8, -4.66, 7.57], [-12.89, -1.35, 7.72], [-1.25, 0.48, 7.54], [-5.01, 2.27, 8.69], [-4.04, 4.07, 8.83], [-4.87, 0.23, 8.97], [-2.39, 2.7, 9.22], [-11.43, -1.46, 9.29], [-14.05, -1.55, 9.4], [-3.68, 0.66, 10.76], [-1.04, 0.75, 10.83], [-4.04, 3.63, 10.91], [-12.82, -1.01, 11.07], [-2.33, 2.38, 11.26], [-12.82, -3.05, 11.5], [-11.07, -1.29, 12.23], [-4.9, 0.52, 12.54], [-11.08, -3.29, 12.73], [-13.73, -0.68, 12.85], [-12.31, -5.08, 12.94], [-3.54, 2.22, 12.99], [-3.68, 4.41, 14.39], [-12.45, -2.77, 14.44], [-4.91, 0.07, 14.54], [-2.26, 2.68, 14.66], [-13.74, -1.13, 14.85], [-2.27, 0.68, 15.16], [-11.91, -4.81, 15.85], [-11.02, -3.0, 16.16], [-0.5, 0.43, 16.35], [-3.16, 3.04, 16.47], [-12.32, -1.36, 16.57], [-14.97, -1.3, 16.61], [-4.52, 0.89, 18.02], [-1.87, 0.95, 18.07], [-11.03, -3.45, 18.16], [-13.69, -0.84, 18.28], [-3.17, 2.59, 18.47], [-13.7, -2.83, 18.78], [-11.93, -1.09, 19.52], [-11.84, -6.5, 19.73], [-11.94, -3.11, 19.92], [-14.54, -0.44, 20.17], [-1.74, 2.34, 20.23], [-4.39, 2.42, 20.28], [-4.51, 4.67, 21.57], [-13.31, -2.7, 21.73], [-0.45, 0.33, 21.79], [-3.16, 2.87, 21.94], [-14.57, -0.93, 22.17], [-3.07, 0.81, 22.5], [-12.63, -4.68, 23.52], [-11.86, -2.77, 23.33], [-1.34, 0.5, 23.48], [-4.11, 3.22, 23.64], [-13.1, -1.2, 23.73], [-4.52, 6.15, 23.82], [-8.85, -3.07, 7.21], [-6.33, -2.98, 7.26], [-9.13, -0.1, 7.33], [-7.51, -4.66, 7.57], [-7.6, -1.35, 7.72], [-11.84, 0.48, 7.54], [-11.13, -4.97, 8.69], [-10.16, -3.16, 8.83], [-15.46, 0.23, 8.97], [-8.51, -4.54, 9.22], [-6.13, -1.46, 9.29], [-8.76, -1.55, 9.4], [-14.27, 0.66, 10.76], [-11.63, 0.75, 10.83], [-10.16, -3.61, 10.91], [-7.52, -1.01, 11.07], [-8.45, -4.85, 11.26], [-7.52, -3.05, 11.5], [-5.78, -1.29, 12.23], [-11.01, -6.72, 12.54], [-5.78, -3.29, 12.73], [-8.44, -0.68, 12.85], [-11.49, 2.16, 12.94], [-9.66, -5.02, 12.99], [-9.8, -2.83, 14.39], [-7.15, -2.77, 14.44], [-15.5, 0.07, 14.54], [-8.38, -4.56, 14.66], [-8.45, -1.13, 14.85], [-12.86, 0.68, 15.16], [-11.08, 2.43, 15.85], [-5.73, -3.0, 16.16], [-11.09, 0.43, 16.35], [-9.27, -4.2, 16.47], [-7.03, -1.36, 16.57], [-9.67, -1.3, 16.61], [-10.63, -6.35, 18.02], [-12.46, 0.95, 18.07], [-5.74, -3.45, 18.16], [-8.39, -0.84, 18.28], [-9.28, -4.65, 18.47], [-8.4, -2.83, 18.78], [-6.64, -1.07, 19.52], [-11.06, 0.74, 19.75], [-6.65, -3.1, 19.91], [-9.31, -0.46, 20.11], [-7.9, -4.89, 20.25], [-10.5, -4.8, 20.29], [-10.69, -2.64, 21.65], [-8.04, -2.6, 21.63], [-11.06, 0.3, 21.81], [-9.24, -4.33, 21.95], [-9.36, -0.91, 22.06], [-13.84, 0.98, 22.66], [-7.43, -4.62, 23.14], [-6.62, -2.81, 23.27], [-11.99, 0.56, 23.58], [-9.99, -3.49, 23.97], [-7.94, -1.26, 23.69], [-10.58, -1.03, 23.88], [-1.68, 2.14, 40.79], [-1.93, -0.53, 39.48], [-10.6, -6.03, 39.47], [-10.08, -3.19, 38.8], [-4.69, 0.24, 38.8], [-6.94, 1.33, 37.32], [-10.06, -0.66, 37.32], [-2.8, 3.95, 37.19], [-3.27, 1.13, 36.3], [-11.5, -4.09, 36.31], [-7.38, -1.47, 36.39], [-11.36, -1.49, 35.04], [-5.64, 2.16, 35.03], [-5.9, -0.52, 33.95], [-8.87, -2.43, 33.95], [-1.68, 2.14, 33.89], [-2.04, -0.62, 32.72], [-10.49, -5.95, 32.72], [-6.26, -3.28, 32.79], [-10.2, -3.25, 31.58], [-4.52, 0.33, 31.63], [-6.95, 1.26, 30.38], [-10.07, -0.53, 30.36], [-2.76, 3.93, 30.29], [-3.18, 1.15, 29.33], [-11.54, -4.13, 29.31], [-7.47, -1.49, 29.48], [-9.25, -5.28, 27.95], [-3.34, -1.42, 27.85], [-6.06, -0.41, 27.39], [-9.3, -1.91, 25.16], [-6.76, -3.08, 26.21], [-3.92, 5.76, 40.79], [-4.17, 3.09, 39.48], [-12.84, -2.41, 39.47], [-12.32, 0.43, 38.8], [-6.92, 3.86, 38.8], [-4.71, -2.29, 37.32], [-7.82, -4.27, 37.32], [-0.56, 0.33, 37.19], [-5.51, 4.75, 36.3], [-13.73, -0.47, 36.31], [-9.62, 2.14, 36.39], [-9.13, -5.1, 35.04], [-3.4, -1.46, 35.03], [-8.14, 3.1, 33.95], [-11.1, 1.19, 33.95], [-3.91, 5.76, 33.89], [-4.28, 3.0, 32.72], [-12.72, -2.33, 32.72], [-8.5, 0.33, 32.79], [-12.49, 0.32, 31.62], [-6.8, 3.94, 31.58], [-4.8, -2.26, 30.38], [-7.74, -4.35, 30.39], [-0.52, 0.32, 30.27], [-5.42, 4.82, 29.34], [-13.71, -0.6, 29.27], [-9.61, 2.18, 29.31], [-11.3, -1.6, 27.76], [-5.44, 2.3, 27.96], [-4.16, -2.21, 25.07], [-11.08, 1.25, 27.0], [-8.29, 0.85, 26.08]], "relaxed_positions_A": [[-8.02, 4.17, 7.21], [-5.51, 4.26, 7.26], [-3.84, -0.1, 7.33], [-6.69, 2.58, 7.57], [-2.31, -1.35, 7.72], [-6.55, 0.48, 7.54], [-10.31, 2.27, 8.69], [-9.34, 4.07, 8.83], [-10.16, 0.23, 8.97], [-7.68, 2.7, 9.22], [-5.31, 5.78, 9.29], [-3.46, -1.55, 9.4], [-8.98, 0.66, 10.76], [-6.34, 0.75, 10.83], [-9.34, 3.63, 10.91], [-2.23, -1.01, 11.07], [-7.63, 2.38, 11.26], [-6.7, 4.19, 11.5], [-4.96, 5.94, 12.23], [-10.19, 0.52, 12.54], [-4.96, 3.95, 12.73], [-3.14, -0.68, 12.85], [-6.19, 2.16, 12.94], [-8.84, 2.22, 12.99], [-4.5, -2.83, 14.39], [-6.33, 4.47, 14.44], [-10.2, 0.07, 14.54], [-7.56, 2.68, 14.66], [-3.15, -1.13, 14.85], [-7.57, 0.68, 15.16], [-5.79, 2.43, 15.85], [-4.91, 4.24, 16.16], [-5.8, 0.43, 16.35], [-8.45, 3.04, 16.47], [-6.21, 5.88, 16.57], [-4.38, -1.3, 16.61], [-9.81, 0.89, 18.02], [-7.16, 0.95, 18.07], [-4.92, 3.79, 18.16], [-3.1, -0.84, 18.28], [-8.46, 2.59, 18.47], [-7.58, 4.4, 18.78], [-5.78, 6.15, 19.46], [-5.75, 0.73, 19.8], [-5.81, 4.15, 19.95], [-3.98, -0.47, 20.1], [-7.03, 2.38, 20.21], [-9.68, 2.42, 20.25], [-5.35, -2.62, 21.53], [-7.12, 4.67, 21.69], [-5.74, 0.33, 21.78], [-8.38, 2.9, 21.98], [-4.04, -0.94, 22.07], [-8.43, 0.91, 22.46], [-6.64, 2.63, 23.29], [-5.64, 4.43, 23.29], [-6.69, 0.57, 23.66], [-9.12, 3.67, 23.73], [-2.61, -1.3, 23.97], [-5.31, -1.06, 23.73], [-2.73, 4.17, 7.21], [-11.63, -2.98, 7.26], [-14.43, -0.1, 7.33], [-12.8, -4.66, 7.57], [-12.89, -1.35, 7.72], [-1.25, 0.48, 7.54], [-5.01, 2.27, 8.69], [-4.04, 4.07, 8.83], [-4.87, 0.23, 8.97], [-2.39, 2.7, 9.22], [-11.43, -1.46, 9.29], [-14.05, -1.55, 9.4], [-3.68, 0.66, 10.76], [-1.04, 0.75, 10.83], [-4.04, 3.63, 10.91], [-12.82, -1.01, 11.07], [-2.33, 2.38, 11.26], [-12.82, -3.05, 11.5], [-11.07, -1.29, 12.23], [-4.9, 0.52, 12.54], [-11.08, -3.29, 12.73], [-13.73, -0.68, 12.85], [-12.31, -5.08, 12.94], [-3.54, 2.22, 12.99], [-3.68, 4.41, 14.39], [-12.45, -2.77, 14.44], [-4.91, 0.07, 14.54], [-2.26, 2.68, 14.66], [-13.74, -1.13, 14.85], [-2.27, 0.68, 15.16], [-11.91, -4.81, 15.85], [-11.02, -3.0, 16.16], [-0.5, 0.43, 16.35], [-3.16, 3.04, 16.47], [-12.32, -1.36, 16.57], [-14.97, -1.3, 16.61], [-4.52, 0.89, 18.02], [-1.87, 0.95, 18.07], [-11.03, -3.45, 18.16], [-13.69, -0.84, 18.28], [-3.17, 2.59, 18.47], [-13.7, -2.83, 18.78], [-11.91, -1.1, 19.47], [-11.84, -6.51, 19.78], [-11.94, -3.11, 19.95], [-14.52, -0.43, 20.15], [-1.73, 2.34, 20.19], [-4.37, 2.44, 20.27], [-4.51, 4.66, 21.58], [-13.3, -2.66, 21.71], [-0.47, 0.31, 21.78], [-3.13, 2.87, 21.98], [-14.57, -0.92, 22.2], [-3.05, 0.81, 22.46], [-12.66, -4.66, 23.39], [-11.85, -2.76, 23.31], [-1.36, 0.51, 23.52], [-4.05, 3.28, 23.65], [-13.11, -1.21, 23.74], [-4.52, 6.17, 23.81], [-8.85, -3.07, 7.21], [-6.33, -2.98, 7.26], [-9.13, -0.1, 7.33], [-7.51, -4.66, 7.57], [-7.6, -1.35, 7.72], [-11.84, 0.48, 7.54], [-11.13, -4.97, 8.69], [-10.16, -3.16, 8.83], [-15.46, 0.23, 8.97], [-8.51, -4.54, 9.22], [-6.13, -1.46, 9.29], [-8.76, -1.55, 9.4], [-14.27, 0.66, 10.76], [-11.63, 0.75, 10.83], [-10.16, -3.61, 10.91], [-7.52, -1.01, 11.07], [-8.45, -4.85, 11.26], [-7.52, -3.05, 11.5], [-5.78, -1.29, 12.23], [-11.01, -6.72, 12.54], [-5.78, -3.29, 12.73], [-8.44, -0.68, 12.85], [-11.49, 2.16, 12.94], [-9.66, -5.02, 12.99], [-9.8, -2.83, 14.39], [-7.15, -2.77, 14.44], [-15.5, 0.07, 14.54], [-8.38, -4.56, 14.66], [-8.45, -1.13, 14.85], [-12.86, 0.68, 15.16], [-11.08, 2.43, 15.85], [-5.73, -3.0, 16.16], [-11.09, 0.43, 16.35], [-9.27, -4.2, 16.47], [-7.03, -1.36, 16.57], [-9.67, -1.3, 16.61], [-10.63, -6.35, 18.02], [-12.46, 0.95, 18.07], [-5.74, -3.45, 18.16], [-8.39, -0.84, 18.28], [-9.28, -4.65, 18.47], [-8.4, -2.83, 18.78], [-6.62, -1.09, 19.47], [-11.04, 0.74, 19.8], [-6.65, -3.12, 19.94], [-9.28, -0.47, 20.09], [-7.89, -4.89, 20.21], [-10.49, -4.79, 20.27], [-10.69, -2.62, 21.62], [-8.03, -2.6, 21.61], [-11.04, 0.31, 21.79], [-9.24, -4.32, 22.02], [-9.32, -0.88, 22.07], [-13.86, 0.97, 22.66], [-7.41, -4.64, 23.09], [-6.57, -2.83, 23.26], [-12.0, 0.55, 23.64], [-9.97, -3.51, 23.89], [-7.91, -1.27, 23.68], [-10.57, -1.05, 23.83], [-1.71, 2.16, 40.81], [-1.96, -0.51, 39.49], [-10.63, -6.01, 39.49], [-10.11, -3.17, 38.82], [-4.72, 0.26, 38.82], [-6.98, 1.35, 37.34], [-10.09, -0.64, 37.34], [-2.83, 3.97, 37.21], [-3.3, 1.16, 36.32], [-11.53, -4.07, 36.32], [-7.42, -1.45, 36.4], [-11.39, -1.47, 35.05], [-5.67, 2.18, 35.05], [-5.93, -0.5, 33.97], [-8.9, -2.41, 33.97], [-1.71, 2.17, 33.9], [-2.07, -0.6, 32.73], [-10.52, -5.92, 32.73], [-6.3, -3.26, 32.8], [-10.25, -3.24, 31.57], [-4.56, 0.36, 31.59], [-7.04, 1.32, 30.41], [-10.07, -0.55, 30.37], [-2.81, 3.97, 30.36], [-3.18, 1.23, 29.29], [-11.6, -4.11, 29.27], [-7.46, -1.44, 29.44], [-9.32, -5.28, 27.89], [-3.38, -1.36, 27.9], [-6.11, -0.29, 27.26], [-9.26, -1.82, 25.18], [-6.79, -3.05, 26.18], [-3.95, 5.78, 40.81], [-4.2, 3.11, 39.49], [-12.87, -2.39, 39.49], [-12.35, 0.45, 38.82], [-6.96, 3.88, 38.82], [-4.74, -2.27, 37.34], [-7.86, -4.25, 37.34], [-0.59, 0.35, 37.21], [-5.54, 4.77, 36.32], [-13.77, -0.45, 36.32], [-9.65, 2.16, 36.4], [-9.16, -5.08, 35.05], [-3.44, -1.44, 35.05], [-8.17, 3.12, 33.97], [-11.13, 1.21, 33.97], [-3.95, 5.78, 33.9], [-4.31, 3.02, 32.73], [-12.76, -2.31, 32.73], [-8.53, 0.35, 32.8], [-12.51, 0.35, 31.6], [-6.82, 3.96, 31.6], [-4.82, -2.3, 30.41], [-7.8, -4.26, 30.39], [-0.55, 0.36, 30.35], [-5.47, 4.86, 29.36], [-13.74, -0.58, 29.25], [-9.68, 2.2, 29.32], [-11.35, -1.58, 27.72], [-5.49, 2.37, 27.97], [-4.21, -2.03, 25.13], [-11.16, 1.29, 26.97], [-8.45, 0.9, 25.99]], "largest_force_eV_per_A": 0.044}, "notes_on_the_results": {"warnings": ["The joined cell has rearranged, moving an atom of Sc in ScTe by 2.8 Å, and another search could end elsewhere.", "The crystals have begun to react or mix, and the values include that. These atoms have lost at least half of their shortest bonds to their own crystal, and are bonded to the other: 1 Sc of ScTe (from Te to O)."]}, "run_times": ["structure search with the learned potential PET-MAD and D3 (244 atoms): 736 s on 16 vCPUs (AMD EPYC).", "r²SCAN+rVV10 potentials and edges of a bulk crystal in our DFT code (12 atoms): 6 s on 16 vCPUs (AMD EPYC).", "HSE06 band edges of a bulk crystal in our DFT code (12 atoms): 9 s on 16 vCPUs (AMD EPYC).", "r²SCAN+rVV10 relaxation of a slab in our DFT code, 3 runs (64 to 244 atoms): 159 to 3,702 s each on 16 vCPUs (Intel Xeon).", "r²SCAN+rVV10 single point of a slab in our DFT code (244 atoms): 444 s on 60 vCPUs (AMD EPYC).", "r²SCAN+rVV10 single point of a slab in our DFT code, 2 runs (64 to 180 atoms): 125 to 573 s each on 16 vCPUs (Intel Xeon)."]}